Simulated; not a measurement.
{"series": "Adsorption of AlMe2Cl on fluorinated SiO₂", "what_changes": "its form and face", "about": "These values are gathered from the members' own records, and the series may have further members that aren't given here. A pair of members is compared in the methods that have both. The methods disagree on it if two put it in opposite orders, each by more than any stated margin, and it's otherwise too close to tell if one is within that margin. Signs are counted likewise. A percentage is null where the mean size is within the margin. Agreement between methods doesn't show that they're right.", "quantities": [{"quantity": "adsorption energy, in eV", "methods_and_checks": ["Plane-wave PAW DFT, with one adsorbate in a periodic slab's cell. A learned potential proposed the poses, r²SCAN+rVV10 relaxed the best, and the other functionals took its lowest structure, which they relaxed again on metals and left as it was elsewhere, so another form may be lower in them. Each value is for the lowest structure found in which the adsorbate stays whole, counted from the clean slab and the free adsorbate, and is negative for binding. A member that reacted in every start, or in effect in its lowest structure, is missing. Reactions weren't searched for and no barrier was calculated, so a member with no remark on a lower product may be only metastable too. Members can also differ in their cell, as each one's coverage shows, and unlike surfaces in their slab's thickness and in how fully they're ended."], "members": [{"member": "α-quartz SiO₂(0001) with 9.7 F per nm²", "note": "0.7 per nm²; Al bonded to the surface's F at 2.11 Å; counted from the monomer, though its vapour can be largely dimers; the search also met a lower product of a reaction, at -1.32 eV in r²SCAN+rVV10; its class is unchecked against measurements", "r²SCAN+rVV10": -0.56, "rev-vdW-DF2": -0.42, "RPBE-D3": -0.36, "HSE06-D3": -0.55, "ωB97M-V": -0.55}, {"member": "α-cristobalite SiO₂(101) with 4.9 F per nm²", "note": "0.6 per nm²; Al bonded to the surface's F at 2.12 Å; counted from the monomer, though its vapour can be largely dimers; its class is unchecked against measurements", "r²SCAN+rVV10": -0.64, "rev-vdW-DF2": -0.49, "RPBE-D3": -0.44, "HSE06-D3": -0.65, "ωB97M-V": -0.64}, {"member": "amorphous SiO₂ with 4.1 F per nm²", "note": "0.7 per nm²; Al bonded to the surface's F at 2.13 Å, reaching below the outermost atoms; counted from a metastable form of the clean slab; counted from the monomer, though its vapour can be largely dimers; the search also met a lower product of a reaction, at -2.08 eV in r²SCAN+rVV10; its class is unchecked against measurements", "r²SCAN+rVV10": -0.71, "rev-vdW-DF2": -0.55, "RPBE-D3": -0.48, "HSE06-D3": -0.73, "ωB97M-V": -0.73}], "agreement": {"margin": 0.05, "all methods": {"on_each_member's_sign": {"agree": 3, "disagree": 0}, "on_each_pair's_order": {"agree": 2, "disagree": 0, "too_close_to_tell": 1}}, "rev-vdW-DF2 against r²SCAN+rVV10": {"on_each_member's_sign": {"agree": 3, "disagree": 0}, "on_each_pair's_order": {"agree": 3, "disagree": 0}, "mean_difference": 0.15, "mean_absolute_difference_as_percent_of_the_mean_size": 23.6, "mean_absolute_difference_in_changes_between_members_as_percent_of_their_mean_size": 13.3}, "RPBE-D3 against r²SCAN+rVV10": {"on_each_member's_sign": {"agree": 3, "disagree": 0}, "on_each_pair's_order": {"agree": 2, "disagree": 0, "too_close_to_tell": 1}, "mean_difference": 0.21, "mean_absolute_difference_as_percent_of_the_mean_size": 33.0, "mean_absolute_difference_in_changes_between_members_as_percent_of_their_mean_size": 20.0}, "HSE06-D3 against r²SCAN+rVV10": {"on_each_member's_sign": {"agree": 3, "disagree": 0}, "on_each_pair's_order": {"agree": 3, "disagree": 0}, "mean_difference": -0.00667, "mean_absolute_difference_as_percent_of_the_mean_size": 2.1, "mean_absolute_difference_in_changes_between_members_as_percent_of_their_mean_size": 20.0}, "ωB97M-V against r²SCAN+rVV10": {"on_each_member's_sign": {"agree": 3, "disagree": 0}, "on_each_pair's_order": {"agree": 3, "disagree": 0}, "mean_difference": -0.00333, "mean_absolute_difference_as_percent_of_the_mean_size": 1.6, "mean_absolute_difference_in_changes_between_members_as_percent_of_their_mean_size": 20.0}}}]}